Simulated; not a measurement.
{"property": "local vibrational modes of a defect", "host": "zinc-blende BAs", "formula": "BAs", "defect": "C on a site of As paired with a vacancy of B", "symbol": "C_As–v_B", "charge": "-1", "space_group_of_the_host": "F-43m", "series": ["Local modes of C on a site of As paired with another defect, in zinc-blende BAs", "Local modes of C_As–v_B in zinc-blende BAs, by charge", "Local modes of C_As–v_B(-1) across hosts"], "method": "Every value is calculated by DFT, and not measured, in the plane-wave PAW program VASP 6.6.1, and is in the meta-GGA r²SCAN unless it's under another method's name. The cell has 64 sites, on the lattice of r²SCAN in our DFT code, with a shifted 2×2×2 k-mesh, a cutoff of 500 eV and the PAW files As_GW, B_GW and C_GW_new. Its charge has a uniform background, and its forces no correction for that. Each run began with a rough one in PBEsol, from neutral atoms, whose mismatch in charge can set off a BRMIX warning there. The form and spin that it starts from were the lowest at this charge in HSE06, in a search of many sites, shapes and spins in our DFT code, on an earlier build, in which this charge is stable for some Fermi levels. That leaves out states whose carrier spreads into the host's bands. Such a search misses a lower form in about 4% of cases. r²SCAN relaxed that start, and moved the light atom (C#1) by ±0.02 Å along three axes. The other force constants began as the perfect supercell's in r²SCAN, with guessed springs for new bonds. Those that a local mode needs were then calculated, by further moves along it, until at least 95% of it lay along calculated moves. That analysis is by our own code. To compare methods, r²SCAN, the screened hybrid HSE06 and the GGAs PBEsol and RPBE were each set to relax the defect in a cell of 64 sites with one k-point, and to move it there along the highest of those modes, up to three (only the highest of a degenerate set), allowing for a small change in their shape. All keep that one lattice. Each method's own would change its values. There is no dispersion term, spin–orbit coupling, temperature or zero-point expansion of the lattice.", "lab_check": "For modes of heavier atoms, r²SCAN passed a check against 45 measured lines in semiconductors, with none in an oxide. It found no mode for one. Its harmonic values of the rest were 2.0% off on average and 9% at worst, and its changes between defects in one host were 8% off, with the right sign in 269 of the 270 that were over 3%. HSE06 was about 2% off, and PBEsol and RPBE 3 to 4% too low. Over both H and heavier atoms, 45 isotope shifts were 4.6% off. Most of the measured lines were read in abstracts, reviews and tables, and no mode in a gap of the host's bands was among them.", "known_error": "No larger cell was tried in this host. In silicon, a cell of this size with this k-mesh mostly gave wavenumbers up to 3% lower than one of 216 sites, and another structure for H beside Pt or Ag. Harder PAW files at 950 eV changed 115 defects' modes by 0.5% on average and 7% at most. Moving every atom changed three defects' by at most 0.2%. A mode near a band's edge can count as local in one cell and not in another, and one can be missed if it's weakly localised, above all in a gap, or if it lies mostly on a displaced neighbour. Under 1,000 cm⁻¹ HSE06's values, which come from its forces, are now and then rough. ", "definitions": "A local mode here lies outside the perfect crystal's phonon bands (over 1% above their top, or in a gap and 2.5% clear of them), and has at least 30% of its kinetic energy on the light atoms and their neighbours. The defect's other atoms may have modes of their own, which are given apart, and only where they were calculated and lie over 2% above the bands. The point group is that of the atoms within about 3 Å of the defect, to 0.05 Å. Modes that it makes degenerate are given as one, at their mean, since the cell's shape and its k-points can split them, and can lower the point group too. Wavenumbers are harmonic unless they're called anharmonic, and are for each element's commonest isotope. Whether a mode shows in infrared absorption or Raman scattering isn't calculated. A light atom's force constants and own wavenumbers are with every other atom held, along its three principal axes, and aren't lines of a spectrum. Its quartiles are those of the wavenumbers among which its kinetic energy along that axis is shared once all atoms move. Inside the host's bands these are rough, since they rest mostly on the perfect crystal's force constants, and are no sharp lines. A small v is a vacancy.", "notes": ["In the search another spin lay within about 0.1 eV, so its spin is undecided.", "At this structure r²SCAN puts a net spin of 1 μB lower, by 0.34 eV, so this may not be its lowest state."], "structure_in_r²SCAN": {"shape": "One C lies 0.48 Å from a 4-fold site of As, with 3 B at 1.63 Å. A 4-fold site of B is empty, 2.55 Å from the C.", "point_group": "C3v", "atoms_Å": {"C#1": "0.000 0.000 0.000", "B#2": "0.778 1.207 -0.778", "B#3": "0.779 -0.778 1.207", "B#4": "-1.207 -0.778 -0.779", "As#5": "-2.665 0.312 2.665", "As#6": "-0.313 2.663 2.665", "As#7": "-2.665 2.664 0.313"}, "largest_force_left_eV/Å": 0.003}, "electrons_in_r²SCAN": {"net_spin_μB": 3, "moments_in_the_atoms'_spheres_μB": {"C#1": 0.38, "As#5": 0.24, "As#6": 0.24, "As#7": 0.24}, "least_gap_within_one_spin_at_the_k_point_eV": 0.56, "energies_of_other_net_spins_above_it_unrelaxed_with_64_sites_and_one_k_point_eV": {"1 μB": -0.34, "5 μB": 2.41}}, "top_of_the_host's_phonon_bands_in_r²SCAN": "732 cm⁻¹, from the force constants of a perfect cell of 216 sites. Those lack the long-range field of the longest longitudinal optical waves, which may lie higher, or in a gap. Without that field a gap among the optical bands can also close, and a mode in it then isn't listed.", "local_modes": [{"r²SCAN_wavenumber_cm⁻¹": 869, "degeneracy": 2, "split_in_this_cell_into_cm⁻¹": [870, 869], "lies": "19% above the host's phonon bands", "shares_of_its_kinetic_energy": {"C#1": 0.61, "B#2": 0.13, "B#3": 0.13, "B#4": 0.13}, "isotopes_in_r²SCAN": [{"change": "¹³C in place of ¹²C at C#1", "wavenumber_cm⁻¹": 849, "shift_cm⁻¹": -20.4}], "by_method_with_64_sites_and_one_k_point_cm⁻¹": {"r²SCAN": 885, "HSE06": 900, "PBEsol": 903, "RPBE": 900}, "methods'_range_as_%_of_their_mean": 2.0}, {"r²SCAN_wavenumber_cm⁻¹": 552, "degeneracy": 2, "split_in_this_cell_into_cm⁻¹": [552, 551], "lies": "in the gap between the host's phonon bands, from 324 to 615 cm⁻¹", "motion": "It's mostly a motion of other atoms, with under a tenth of its kinetic energy on C#1.", "shares_of_its_kinetic_energy": {"B#3": 0.28, "B#2": 0.27, "B#4": 0.27}, "by_method_with_64_sites_and_one_k_point_cm⁻¹": {"r²SCAN": 557, "HSE06": 571, "PBEsol": 543, "RPBE": 552}, "methods'_range_as_%_of_their_mean": 4.9}, {"r²SCAN_wavenumber_cm⁻¹": 542, "degeneracy": 1, "lies": "in the gap between the host's phonon bands, from 324 to 615 cm⁻¹", "motion": "It's mostly a motion of other atoms, with under a tenth of its kinetic energy on C#1.", "shares_of_its_kinetic_energy": {"B#2": 0.31, "B#4": 0.29, "B#3": 0.28}, "moves_for_a_longest_of_1": {"B#2": "0.69 0.02 0.72", "B#3": "-0.68 -0.68 -0.02", "B#4": "0.00 0.66 -0.71"}, "by_method_with_64_sites_and_one_k_point_cm⁻¹": {"r²SCAN": 539, "HSE06": 551, "PBEsol": 534, "RPBE": 544}, "methods'_range_as_%_of_their_mean": 3.1}, {"r²SCAN_wavenumber_cm⁻¹": 411, "degeneracy": 1, "lies": "in the gap between the host's phonon bands, from 324 to 615 cm⁻¹", "shares_of_its_kinetic_energy": {"C#1": 0.61, "B#3": 0.1, "B#4": 0.08, "B#2": 0.08}, "moves_for_a_longest_of_1": {"C#1": "-0.58 0.67 0.46", "B#2": "-0.22 0.26 0.15", "B#3": "-0.27 0.32 0.06", "B#4": "-0.17 0.29 0.17"}, "direction_of_C#1's_move": "9° from a ⟨111⟩ direction", "isotopes_in_r²SCAN": [{"change": "¹³C in place of ¹²C at C#1", "wavenumber_cm⁻¹": 400, "shift_cm⁻¹": -10.7}]}, {"r²SCAN_wavenumber_cm⁻¹": 408, "degeneracy": 2, "split_in_this_cell_into_cm⁻¹": [408, 407], "lies": "in the gap between the host's phonon bands, from 324 to 615 cm⁻¹", "shares_of_its_kinetic_energy": {"C#1": 0.32, "B#2": 0.18, "B#4": 0.17, "B#3": 0.16}, "isotopes_in_r²SCAN": [{"change": "¹³C in place of ¹²C at C#1", "wavenumber_cm⁻¹": 403, "shift_cm⁻¹": -5.2}]}], "light_atoms_in_r²SCAN": [{"atom": "C#1", "neighbours_Å": {"B#2": 1.634, "B#4": 1.634, "B#3": 1.634}, "principal_axes": [{"axis": "-0.29 -0.81 0.52", "force_constant_eV/Å²": 23.1, "own_wavenumber_cm⁻¹": 724, "quartiles_cm⁻¹": [410, 870, 870]}, {"axis": "0.76 0.13 0.63", "force_constant_eV/Å²": 23.1, "own_wavenumber_cm⁻¹": 723, "quartiles_cm⁻¹": [410, 870, 870]}, {"axis": "-0.58 0.58 0.58", "force_constant_eV/Å²": 10.5, "own_wavenumber_cm⁻¹": 489, "quartiles_cm⁻¹": [410, 410, 610]}]}], "bonds_by_method_with_64_sites_and_one_k_point_Å": {"mean from C#1 to B#2, B#4 and B#3": {"r²SCAN": 1.633, "HSE06": 1.636, "PBEsol": 1.622, "RPBE": 1.627}}, "host_crystal": {"primitive_cell_Å": ["2.3922 -2.3922 0.0000", "-2.3922 0.0000 -2.3922", "2.3922 2.3922 0.0000"], "supercell_matrices": {"64 sites": [[-2, 0, 2], [-2, 0, -2], [-2, -4, -2]]}}, "run_times": ["r²SCAN relaxation, force constants and local modes, in VASP, in the small cell, on a 2×2×2 k-mesh (63 atoms): 5,175 s on 32 vCPUs (AMD EPYC).", "r²SCAN relaxation and displacements, in VASP, in the small cell (63 atoms): 522 s on 16 vCPUs (Intel Xeon).", "HSE06 relaxation and displacements, in VASP, in the small cell (63 atoms): 766 s on 32 vCPUs (AMD EPYC).", "PBEsol relaxation and displacements, in VASP, in the small cell (63 atoms): 347 s on 16 vCPUs (AMD EPYC).", "RPBE relaxation and displacements, in VASP, in the small cell (63 atoms): 382 s on 16 vCPUs (AMD EPYC).", "r²SCAN single point at another spin, in VASP, in the small cell, 2 runs (63 atoms): 60 to 77 s each on 16 vCPUs (AMD EPYC, Intel Xeon)."]}